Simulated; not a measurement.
{"series": "Local modes of Si_Ga–O_i(+1) across hosts", "what_changes": "the host", "about": "These values are gathered from the members' own records, and the series may have further members that aren't given here. A pair of members is compared in the methods that have both. The methods disagree on it if two put it in opposite orders, each by more than any stated margin, and it's otherwise too close to tell if one is within that margin. Signs are counted likewise. A percentage is null where the mean size is within the margin. Agreement between methods doesn't show that they're right.", "quantities": [{"quantity": "the harmonic wavenumber of the highest local vibrational mode of the defect's light atoms and their neighbours, in cm⁻¹", "methods_and_checks": ["Plane-wave PAW DFT in VASP, by finite displacements, in cells of 64 to 224 sites. Each method relaxes the defect itself, on one fixed lattice. A mode counts as local only outside the host's phonon bands, so a defect with none may still vibrate faster than one whose mode lies in a gap between them. Another method's value is for the mode that is highest in r²SCAN, though it may not be that method's own highest. It's r²SCAN's value times their ratio, which may be from a smaller cell or fewer k-points. A small v is a vacancy. For modes of heavier atoms, r²SCAN passed a check against 45 measured lines in semiconductors, with none in an oxide. It found no mode for one. Its harmonic values of the rest were 2.0% off on average and 9% at worst, and its changes between defects in one host were 8% off, with the right sign in 269 of the 270 that were over 3%. HSE06 was about 2% off, and PBEsol and RPBE 3 to 4% too low."], "members": [{"member": "crystalline InGaZnO₄, with Ga and Zn ordered in rows", "note": "In r²SCAN it lies 45% above the host's phonon bands. The light atom with the largest share is O (47%), which is nearest to O at 1.44 Å and Si at 1.76 Å.", "r²SCAN": 1008.0, "HSE06": 1100.0, "PBEsol": 988.0, "RPBE": 973.0}, {"member": "β-Ga₂O₃", "note": "In r²SCAN it lies 31% above the host's phonon bands. The light atom with the largest share is O (46%), which is nearest to O at 1.43 Å and Si at 1.65 Å.", "r²SCAN": 1060.0, "HSE06": 1149.0, "PBEsol": 1032.0, "RPBE": 1018.0}], "agreement": {"margin": 10.0, "all methods": {"on_each_member's_sign": {"agree": 2, "disagree": 0}, "on_each_pair's_order": {"agree": 1, "disagree": 0}}, "HSE06 against r²SCAN": {"on_each_member's_sign": {"agree": 2, "disagree": 0}, "on_each_pair's_order": {"agree": 1, "disagree": 0}, "mean_difference": 90.5, "mean_absolute_difference_as_percent_of_the_mean_size": 8.8, "mean_absolute_difference_in_changes_between_members_as_percent_of_their_mean_size": 5.8}, "PBEsol against r²SCAN": {"on_each_member's_sign": {"agree": 2, "disagree": 0}, "on_each_pair's_order": {"agree": 1, "disagree": 0}, "mean_difference": -24.0, "mean_absolute_difference_as_percent_of_the_mean_size": 2.3, "mean_absolute_difference_in_changes_between_members_as_percent_of_their_mean_size": 15.4}, "RPBE against r²SCAN": {"on_each_member's_sign": {"agree": 2, "disagree": 0}, "on_each_pair's_order": {"agree": 1, "disagree": 0}, "mean_difference": -38.5, "mean_absolute_difference_as_percent_of_the_mean_size": 3.7, "mean_absolute_difference_in_changes_between_members_as_percent_of_their_mean_size": 13.5}}}]}